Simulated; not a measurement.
{"formula": "BaNb5O13", "space_group": "Pbcm", "property": "magnetic ground state among collinear orders", "method": {"name": "r²SCAN", "program": "dft", "known_error": "On oxides and halides that come out as metals without a U in our tests, it told rightly whether a magnet has a net moment or is an antiferromagnet in 25 of 44, and gave moments to 32 of 38 that have no magnetic order. Its competing phases and elements may have used any of our builds. Put on one zero, their energies agreed within 0.13 meV per atom in nine of ten, but about one magnetic run in fifty ended in another state."}, "notes": ["The moments are spins alone, and a site's is that within a sphere whose radius is about 0.4 of its atom's shortest bond.", "A label such as Nb2 counts that element's sites, in the structure's order.", "The polarisation is averaged over about 0.1 eV.", "Without a U, r²SCAN can turn an insulating oxide or halide with moments into a metal.", "r²SCAN can give a metal moments that are too large, or that the real one lacks, and can choose the wrong order."], "caution": "Some of these results are doubtful; see the notes after them.", "structure": {"cell": {"a": 5.693, "b": 10.853, "c": 16.65}, "sites": [["Ba", "4d", 0.22, 0.1698, 0.25], ["Nb", "4c", 0.3222, 0.25, 0], ["Nb", "8e", 0.173, 0.5606, 0.0772], ["Nb", "8e", 0.3322, 0.6351, 0.636], ["O", "4d", 0.3753, 0.8369, 0.25], ["O", "8e", 0.0844, 0.5172, 0.6432], ["O", "8e", 0.1241, 0.7144, 0.1278], ["O", "8e", 0.1309, 0.1053, 0.5044], ["O", "8e", 0.3603, 0.626, 0.5119], ["O", "8e", 0.3988, 0.2482, 0.1121], ["O", "8e", 0.4187, 0.0011, 0.6374]], "relaxed_in": "r²SCAN", "starting_structure": "a guess, made by putting other elements into another crystal's structure, and relaxing or resizing it with learned potentials"}, "values": {"magnetic_order": "ferromagnetic", "kind_of_order_is_decided_in_this_method": false, "net_moment_μB_per_formula_unit": 0.99, "magnetisation_T": 0.045, "site_moments_μB": {"Nb2": 0.08, "Nb3": 0.16}, "spin_polarisation_at_fermi_level_percent": 66, "list_of_orders": [{"order": "parallel spins", "energy_meV_per_magnetic_atom": 0}, {"order": "no moments", "energy_meV_per_magnetic_atom": 23}]}, "ground_state": {"method": "r²SCAN", "program": "dft", "energy_above_hull_meV_per_atom": 2}, "notes_on_the_results": {"notes": ["By their coarse meshes of k-points, the list's energies can be several meV off.", "The magnetic order is undecided, since a rougher run with opposed spins, which are slight within the atomic spheres, ended near or below parallel spins and wasn't followed up. The values are for the lowest of the other states. The pairs that O bridges at over 140° are Nb–O–Nb at 3.80 Å (157°).", "No state is clearly lower than this one, of those found from 13 collinear starts. The list's distances and energies, per magnetic atom, are from rougher runs with fewer k-points, on the structure relaxed from parallel spins. With the two compared states relaxed and with the full k-points, the best other state lies 21 meV per magnetic atom higher. One rougher run, whose opposed spins are slight within the atomic spheres, ended 3.7 meV per magnetic atom above parallel spins, and isn't counted among the other states. So parallel spins may lead by less or not at all. The atoms that count as magnetic here are 2/5 of the Nb.", "The minority spin has a gap of 3.44 eV, with the Fermi level within 0.05 eV of its upper edge."]}}